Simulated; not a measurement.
{"series": "Reactions of CH3C(O)OH, by its H–OC(O)(CH3), at models of a dielectric's sites", "what_changes": "the site", "about": "These values are gathered from the members' own records, and the series may have further members that aren't given here. A pair of members is compared in the methods that have both. The methods disagree on it if two put it in opposite orders, each by more than any stated margin, and it's otherwise too close to tell if one is within that margin. Signs are counted likewise. A percentage is null where the mean size is within the margin. Agreement between methods doesn't show that they're right.", "quantities": [{"quantity": "the reaction's enthalpy at 298 K, in kJ/mol", "methods_and_checks": ["Single points in def2-TZVPD in PySCF, on ωB97X-D3(BJ) structures (or in a few cases ωB97X-V's) that the learned potential OrbMol-v2 proposed, with harmonic thermal terms. Each is one reaction of free molecules in the gas, which was listed by rule, and the pair may react faster in another way. Against measurements on small molecules, ωB97M-V missed three of our five marks. Its reaction enthalpies are off by 7 kJ/mol on average (8%) in 27 cases with no transition metal, which passed, and by 20 (24%) in 14 with one, which missed. Its 16 rates of abstraction are off threefold on average, which passed. Its 12 other rates are off twentyfold, and their changes between like cases by 106%, which missed. The worst are its only two of transition metals: Ti(NMe2)4 with NH3 is ten million times too slow, for no known reason, and Fe(CO)4 with H2, which changes spin, 20,000 times too fast. Its 20 activation energies are off by 7 kJ/mol (42%), which missed. In that order CCSD(T), which lacks that Ti case, is off by 6%, 16%, elevenfold, eightfold and 21%. Four more cases have no calculated rate. Nearly all the rates are of silanes and germanes, and none is of Mo, W, Ru, Rh or Ir, nor of an exchange between centres, a silylation, an addition to an oxo or a transfer of O. The second reactant is a small molecule that stands for one site of a surface, and its other groups only cap the bonds that would go on into the solid. It's free in the gas, so it lacks the solid's stiffness, crowding and neighbouring sites, and a cap that bends round and binds can set a value or a trend. Each molecule is taken as a monomer, though some dimerise, as many of Al's do. No site's model was checked against a measurement on a surface. So a small difference between two sites may be chance."], "members": [{"member": "a carbosilane ring of two Si (a low-k SiOCH, as cyclo[CH2SiH2CH2SiH2]), at its Si–C: CH3C(O)OH + cyclo[CH2SiH2CH2SiH2] → CH3SiH2CH2SiH2OC(CH3)O", "ωB97M-V": -175.3, "PW6B95-D3(BJ)": -168.5, "PBE0-D3(BJ)": -165.6, "r²SCAN-D4": -174.7}, {"member": "a chloride (silica, as SiCl(OSiH3)3), at its Si–Cl: CH3C(O)OH + SiCl(OSiH3)3 → HCl + Si(OSiH3)3(OC(O)(CH3))", "ωB97M-V": -17.2, "PW6B95-D3(BJ)": -16.5, "PBE0-D3(BJ)": -7.9, "r²SCAN-D4": -13.7}, {"member": "a fluoride (silica, as SiF(OSiH3)3), at its Si–F: CH3C(O)OH + SiF(OSiH3)3 → HF + Si(OSiH3)3(OC(O)(CH3))", "ωB97M-V": 35.4, "PW6B95-D3(BJ)": 36.9, "PBE0-D3(BJ)": 38.5, "r²SCAN-D4": 40.7}, {"member": "a hydride (silica, as SiH(OSiH3)3), at its Si–H: CH3C(O)OH + SiH(OSiH3)3 → H2 + Si(OSiH3)3(OC(O)(CH3))", "ωB97M-V": -110.3, "PW6B95-D3(BJ)": -107.9, "PBE0-D3(BJ)": -99.3, "r²SCAN-D4": -113.9}, {"member": "a hydride on nitride (silicon nitride, as SiH(NH2)3), at its Si–H: CH3C(O)OH + SiH(NH2)3 → H2 + Si(NH2)3(OC(O)(CH3))", "ωB97M-V": -110.4, "PW6B95-D3(BJ)": -107.9, "PBE0-D3(BJ)": -101.3, "r²SCAN-D4": -114.0}, {"member": "a lone silanol (silica, as Si(OH)(OSiH3)3), at its Si–OH: CH3C(O)OH + Si(OH)(OSiH3)3 → H2O + Si(OSiH3)3(OC(O)(CH3))", "ωB97M-V": -3.5, "PW6B95-D3(BJ)": -4.3, "PBE0-D3(BJ)": 0.4, "r²SCAN-D4": 0.1}, {"member": "a methoxy group (silica, as Si(OCH3)(OSiH3)3), at its C–OSi(OSiH3)3: CH3C(O)OH + Si(OCH3)(OSiH3)3 → Si(OH)(OSiH3)3 + CH3OC(CH3)O", "ωB97M-V": -10.7, "PW6B95-D3(BJ)": -10.9, "PBE0-D3(BJ)": -9.8, "r²SCAN-D4": -12.3}, {"member": "a methoxy group (silica, as Si(OCH3)(OSiH3)3), at its Si–OCH3: CH3C(O)OH + Si(OCH3)(OSiH3)3 → CH3OH + Si(OSiH3)3(OC(O)(CH3))", "ωB97M-V": 2.2, "PW6B95-D3(BJ)": 0.4, "PBE0-D3(BJ)": 5.3, "r²SCAN-D4": 4.7}, {"member": "a methyl (a low-k SiOCH, as Si(CH3)(OSiH3)3), at its Si–CH3: CH3C(O)OH + Si(CH3)(OSiH3)3 → CH4 + Si(OSiH3)3(OC(O)(CH3))", "ωB97M-V": -108.3, "PW6B95-D3(BJ)": -109.2, "PBE0-D3(BJ)": -98.2, "r²SCAN-D4": -109.7}, {"member": "a silanone, which is an Si=O (silica, as Si(O)(OSiH3)2), at its Si–O: CH3C(O)OH + Si(O)(OSiH3)2 → Si(OH)(OSiH3)2(OC(O)(CH3))", "ωB97M-V": -301.4, "PW6B95-D3(BJ)": -296.6, "PBE0-D3(BJ)": -298.4, "r²SCAN-D4": -298.6}, {"member": "a silazane ring of two Si (silicon nitride, as cyclo[NHSiH2NHSiH2]), at its Si–N: CH3C(O)OH + cyclo[NHSiH2NHSiH2] → CH3C(O)OSiH2NHSiH2NH2", "note": "Its own record has doubts.", "ωB97M-V": -141.1, "PW6B95-D3(BJ)": -132.4, "PBE0-D3(BJ)": -134.9, "r²SCAN-D4": -141.8}, {"member": "a siloxane ring of four Si (silica, as cyclo[OSiH2OSiH2OSiH2OSiH2]), at its Si–O: CH3C(O)OH + cyclo[OSiH2OSiH2OSiH2OSiH2] → CH3C(O)OSiH2OSiH2OSiH2OSiH2OH", "ωB97M-V": -11.4, "PW6B95-D3(BJ)": -10.5, "PBE0-D3(BJ)": -7.6, "r²SCAN-D4": -9.4}, {"member": "a siloxane ring of three Si (silica, as cyclo[OSiH2OSiH2OSiH2]), at its Si–O: CH3C(O)OH + cyclo[OSiH2OSiH2OSiH2] → CH3C(O)OSiH2OSiH2OSiH2OH", "ωB97M-V": -25.8, "PW6B95-D3(BJ)": -21.9, "PBE0-D3(BJ)": -24.1, "r²SCAN-D4": -26.4}, {"member": "a siloxane ring of two Si (silica, as cyclo[OSiH2OSiH2]), at its Si–O: CH3C(O)OH + cyclo[OSiH2OSiH2] → CH3C(O)OSiH2OSiH2OH", "note": "Its own record has doubts.", "ωB97M-V": -134.3, "PW6B95-D3(BJ)": -127.7, "PBE0-D3(BJ)": -131.3, "r²SCAN-D4": -135.3}, {"member": "an amino group (silicon nitride, as Si(NH2)4), at its Si–NH2: CH3C(O)OH + Si(NH2)4 → NH3 + Si(NH2)3(OC(O)(CH3))", "note": "Its own record has doubts.", "ωB97M-V": -46.1, "PW6B95-D3(BJ)": -46.3, "PBE0-D3(BJ)": -42.3, "r²SCAN-D4": -46.6}, {"member": "an amino group on oxide (silicon oxynitride, as Si(NH2)(OSiH3)3), at its Si–NH2: CH3C(O)OH + Si(NH2)(OSiH3)3 → NH3 + Si(OSiH3)3(OC(O)(CH3))", "note": "Its own record has doubts.", "ωB97M-V": -46.1, "PW6B95-D3(BJ)": -47.7, "PBE0-D3(BJ)": -39.5, "r²SCAN-D4": -45.5}, {"member": "an oxygen vacancy, which is an Si–Si bond (silica, as Si(OH)3(Si(OH)3)), at its Si–Si(OH)3: CH3C(O)OH + Si(OH)3(Si(OH)3) → SiH(OH)3 + Si(OH)3(OC(O)(CH3))", "ωB97M-V": -138.2, "PW6B95-D3(BJ)": -130.3, "PBE0-D3(BJ)": -118.5, "r²SCAN-D4": -133.2}], "agreement": {"margin": 4.0, "all methods": {"on_each_member's_sign": {"agree": 15, "disagree": 0, "too_close_to_tell": 2}, "on_each_pair's_order": {"agree": 126, "disagree": 0, "too_close_to_tell": 10}}, "PW6B95-D3(BJ) against ωB97M-V": {"on_each_member's_sign": {"agree": 15, "disagree": 0, "too_close_to_tell": 2}, "on_each_pair's_order": {"agree": 129, "disagree": 0, "too_close_to_tell": 7}, "mean_difference": 2.42, "mean_absolute_difference_as_percent_of_the_mean_size": 3.7, "mean_absolute_difference_in_changes_between_members_as_percent_of_their_mean_size": 4.2}, "PBE0-D3(BJ) against ωB97M-V": {"on_each_member's_sign": {"agree": 15, "disagree": 0, "too_close_to_tell": 2}, "on_each_pair's_order": {"agree": 126, "disagree": 0, "too_close_to_tell": 10}, "mean_difference": 6.35, "mean_absolute_difference_as_percent_of_the_mean_size": 7.6, "mean_absolute_difference_in_changes_between_members_as_percent_of_their_mean_size": 5.3}, "r²SCAN-D4 against ωB97M-V": {"on_each_member's_sign": {"agree": 15, "disagree": 0, "too_close_to_tell": 2}, "on_each_pair's_order": {"agree": 128, "disagree": 0, "too_close_to_tell": 8}, "mean_difference": 0.759, "mean_absolute_difference_as_percent_of_the_mean_size": 2.7, "mean_absolute_difference_in_changes_between_members_as_percent_of_their_mean_size": 3.4}}}, {"quantity": "the enthalpy of the fastest path's highest saddle over the free reactants at 298 K, in kJ/mol", "methods_and_checks": ["Single points in def2-TZVPD in PySCF, on ωB97X-D3(BJ) structures (or in a few cases ωB97X-V's) that the learned potential OrbMol-v2 proposed, with harmonic thermal terms. Each is one reaction of free molecules in the gas, which was listed by rule, and the pair may react faster in another way. Against measurements on small molecules, ωB97M-V missed three of our five marks. Its reaction enthalpies are off by 7 kJ/mol on average (8%) in 27 cases with no transition metal, which passed, and by 20 (24%) in 14 with one, which missed. Its 16 rates of abstraction are off threefold on average, which passed. Its 12 other rates are off twentyfold, and their changes between like cases by 106%, which missed. The worst are its only two of transition metals: Ti(NMe2)4 with NH3 is ten million times too slow, for no known reason, and Fe(CO)4 with H2, which changes spin, 20,000 times too fast. Its 20 activation energies are off by 7 kJ/mol (42%), which missed. In that order CCSD(T), which lacks that Ti case, is off by 6%, 16%, elevenfold, eightfold and 21%. Four more cases have no calculated rate. Nearly all the rates are of silanes and germanes, and none is of Mo, W, Ru, Rh or Ir, nor of an exchange between centres, a silylation, an addition to an oxo or a transfer of O. The second reactant is a small molecule that stands for one site of a surface, and its other groups only cap the bonds that would go on into the solid. It's free in the gas, so it lacks the solid's stiffness, crowding and neighbouring sites, and a cap that bends round and binds can set a value or a trend. Each molecule is taken as a monomer, though some dimerise, as many of Al's do. No site's model was checked against a measurement on a surface. So a small difference between two sites may be chance."], "members": [{"member": "a carbosilane ring of two Si (a low-k SiOCH, as cyclo[CH2SiH2CH2SiH2]), at its Si–C: CH3C(O)OH + cyclo[CH2SiH2CH2SiH2] → CH3SiH2CH2SiH2OC(CH3)O", "ωB97M-V": 96.3, "PW6B95-D3(BJ)": 95.3, "PBE0-D3(BJ)": 87.0, "r²SCAN-D4": 78.8}, {"member": "a chloride (silica, as SiCl(OSiH3)3), at its Si–Cl: CH3C(O)OH + SiCl(OSiH3)3 → HCl + Si(OSiH3)3(OC(O)(CH3))", "ωB97M-V": 60.5, "PW6B95-D3(BJ)": 59.9, "PBE0-D3(BJ)": 59.6, "r²SCAN-D4": 55.7}, {"member": "a fluoride (silica, as SiF(OSiH3)3), at its Si–F: CH3C(O)OH + SiF(OSiH3)3 → HF + Si(OSiH3)3(OC(O)(CH3))", "ωB97M-V": 44.2, "PW6B95-D3(BJ)": 49.0, "PBE0-D3(BJ)": 44.0, "r²SCAN-D4": 36.3}, {"member": "a hydride (silica, as SiH(OSiH3)3), at its Si–H: CH3C(O)OH + SiH(OSiH3)3 → H2 + Si(OSiH3)3(OC(O)(CH3))", "ωB97M-V": 76.0, "PW6B95-D3(BJ)": 76.3, "PBE0-D3(BJ)": 67.1, "r²SCAN-D4": 58.5}, {"member": "a hydride on nitride (silicon nitride, as SiH(NH2)3), at its Si–H: CH3C(O)OH + SiH(NH2)3 → H2 + Si(NH2)3(OC(O)(CH3))", "ωB97M-V": 68.6, "PW6B95-D3(BJ)": 68.6, "PBE0-D3(BJ)": 61.2, "r²SCAN-D4": 54.0}, {"member": "a lone silanol (silica, as Si(OH)(OSiH3)3), at its Si–OH: CH3C(O)OH + Si(OH)(OSiH3)3 → H2O + Si(OSiH3)3(OC(O)(CH3))", "ωB97M-V": 21.9, "PW6B95-D3(BJ)": 22.1, "PBE0-D3(BJ)": 19.6, "r²SCAN-D4": 16.1}, {"member": "a methoxy group (silica, as Si(OCH3)(OSiH3)3), at its C–OSi(OSiH3)3: CH3C(O)OH + Si(OCH3)(OSiH3)3 → Si(OH)(OSiH3)3 + CH3OC(CH3)O", "ωB97M-V": 238.4, "PW6B95-D3(BJ)": 235.4, "PBE0-D3(BJ)": 237.6, "r²SCAN-D4": 209.7}, {"member": "a methoxy group (silica, as Si(OCH3)(OSiH3)3), at its Si–OCH3: CH3C(O)OH + Si(OCH3)(OSiH3)3 → CH3OH + Si(OSiH3)3(OC(O)(CH3))", "ωB97M-V": 17.6, "PW6B95-D3(BJ)": 18.7, "PBE0-D3(BJ)": 16.9, "r²SCAN-D4": 13.5}, {"member": "a methyl (a low-k SiOCH, as Si(CH3)(OSiH3)3), at its Si–CH3: CH3C(O)OH + Si(CH3)(OSiH3)3 → CH4 + Si(OSiH3)3(OC(O)(CH3))", "ωB97M-V": 140.4, "PW6B95-D3(BJ)": 140.7, "PBE0-D3(BJ)": 133.8, "r²SCAN-D4": 122.5}, {"member": "a silanone, which is an Si=O (silica, as Si(O)(OSiH3)2), at its Si–O: CH3C(O)OH + Si(O)(OSiH3)2 → Si(OH)(OSiH3)2(OC(O)(CH3))", "note": "Its path has no saddle, so no barrier was found beyond the reaction's own enthalpy."}, {"member": "a silazane ring of two Si (silicon nitride, as cyclo[NHSiH2NHSiH2]), at its Si–N: CH3C(O)OH + cyclo[NHSiH2NHSiH2] → CH3C(O)OSiH2NHSiH2NH2", "note": "Its own record has doubts.", "ωB97M-V": -25.5, "PW6B95-D3(BJ)": -22.9, "PBE0-D3(BJ)": -35.8, "r²SCAN-D4": -40.3}, {"member": "a siloxane ring of four Si (silica, as cyclo[OSiH2OSiH2OSiH2OSiH2]), at its Si–O: CH3C(O)OH + cyclo[OSiH2OSiH2OSiH2OSiH2] → CH3C(O)OSiH2OSiH2OSiH2OSiH2OH", "ωB97M-V": 43.4, "PW6B95-D3(BJ)": 44.2, "PBE0-D3(BJ)": 38.4, "r²SCAN-D4": 37.0}, {"member": "a siloxane ring of three Si (silica, as cyclo[OSiH2OSiH2OSiH2]), at its Si–O: CH3C(O)OH + cyclo[OSiH2OSiH2OSiH2] → CH3C(O)OSiH2OSiH2OSiH2OH", "ωB97M-V": 50.0, "PW6B95-D3(BJ)": 51.8, "PBE0-D3(BJ)": 44.4, "r²SCAN-D4": 42.5}, {"member": "a siloxane ring of two Si (silica, as cyclo[OSiH2OSiH2]), at its Si–O: CH3C(O)OH + cyclo[OSiH2OSiH2] → CH3C(O)OSiH2OSiH2OH", "note": "Its own record has doubts.", "ωB97M-V": -30.6, "PW6B95-D3(BJ)": -30.1, "PBE0-D3(BJ)": -37.8, "r²SCAN-D4": -40.8}, {"member": "an amino group (silicon nitride, as Si(NH2)4), at its Si–NH2: CH3C(O)OH + Si(NH2)4 → NH3 + Si(NH2)3(OC(O)(CH3))", "note": "Its own record has doubts.", "ωB97M-V": -17.7, "PW6B95-D3(BJ)": -16.3, "PBE0-D3(BJ)": -25.4, "r²SCAN-D4": -28.8}, {"member": "an amino group on oxide (silicon oxynitride, as Si(NH2)(OSiH3)3), at its Si–NH2: CH3C(O)OH + Si(NH2)(OSiH3)3 → NH3 + Si(OSiH3)3(OC(O)(CH3))", "note": "Its own record has doubts.", "ωB97M-V": -16.2, "PW6B95-D3(BJ)": -15.1, "PBE0-D3(BJ)": -21.6, "r²SCAN-D4": -26.3}, {"member": "an oxygen vacancy, which is an Si–Si bond (silica, as Si(OH)3(Si(OH)3)), at its Si–Si(OH)3: CH3C(O)OH + Si(OH)3(Si(OH)3) → SiH(OH)3 + Si(OH)3(OC(O)(CH3))", "ωB97M-V": 104.8, "PW6B95-D3(BJ)": 105.1, "PBE0-D3(BJ)": 98.8, "r²SCAN-D4": 87.5}], "agreement": {"margin": 4.0, "all methods": {"on_each_member's_sign": {"agree": 16, "disagree": 0}, "on_each_pair's_order": {"agree": 113, "disagree": 0, "too_close_to_tell": 7}}, "PW6B95-D3(BJ) against ωB97M-V": {"on_each_member's_sign": {"agree": 16, "disagree": 0}, "on_each_pair's_order": {"agree": 116, "disagree": 0, "too_close_to_tell": 4}, "mean_difference": 0.662, "mean_absolute_difference_as_percent_of_the_mean_size": 1.9, "mean_absolute_difference_in_changes_between_members_as_percent_of_their_mean_size": 2.3}, "PBE0-D3(BJ) against ωB97M-V": {"on_each_member's_sign": {"agree": 16, "disagree": 0}, "on_each_pair's_order": {"agree": 114, "disagree": 0, "too_close_to_tell": 6}, "mean_difference": -5.27, "mean_absolute_difference_as_percent_of_the_mean_size": 8.0, "mean_absolute_difference_in_changes_between_members_as_percent_of_their_mean_size": 5.0}, "r²SCAN-D4 against ωB97M-V": {"on_each_member's_sign": {"agree": 16, "disagree": 0}, "on_each_pair's_order": {"agree": 114, "disagree": 0, "too_close_to_tell": 6}, "mean_difference": -12.3, "mean_absolute_difference_as_percent_of_the_mean_size": 18.6, "mean_absolute_difference_in_changes_between_members_as_percent_of_their_mean_size": 9.6}}}]}